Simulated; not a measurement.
{"property": "segregation of a dopant, solute or vacancy to a planar fault", "host": "InAs", "host_structure": "zinc-blende", "fault": "antiphase boundary on (1 1 0)", "guest": "Ti on a site of In, at a charge of +1", "series": ["Guests on sites of In at the antiphase boundary on (1 1 0) in zinc-blende InAs"], "definition": "A segregation energy is that of the cell with the guest at a site, less that with it at the reference, 7.5 Å from the fault's middle. A negative one means that the fault binds the guest. The two elements change places across the boundary, so that as built like atoms bond, as many of each. As the clean fault relaxed, its two sides moved 0.6 Å sideways from the ideal structure's. The cell has a uniform background of opposite charge, and no free carriers. The record is for this charge alone, which needn't be the stable one.", "method": "r²SCAN, with plane waves and PAW, in a fixed periodic cell of 128 sites, in which the faults lie 17 Å apart and the guest 10.6 Å from its images. The learned potential PET-MAD, which knows no charge, relaxed 16 starts, with the guest or its neighbours pushed off each site. r²SCAN relaxed every atom, from each ideal site, shaken and without symmetry. The plane waves faded out smoothly about a cutoff of 390 eV, with Gaussian smearing of 0.01 eV, and energies are taken to zero width. The k-mesh was 2×2×1, shifted off Γ. The DFT code's search for lower electronic states ran on each final structure, and included magnetic ones. HSE06 and PBEsol repeated the main sites as single points on r²SCAN's structures, at 330 and 330 eV. The structures were scaled by 0.996 for PBEsol, which brings the pure host to that functional's own volume. There is no spin–orbit coupling, and no vibration or temperature. Neighbours are listed out to 3.23 Å, or to 1.22 times the nearest one's distance if that is more.", "known_errors": "No segregation energy has been checked against a measurement. Wider or longer cells moved ten guests' energies by 0.003 eV (3%) on average, and at most by 0.019. A search with about three times the starts, and harder shakes, changed one of 32 cases drawn at random by over 0.01 eV: an interstitial H, by 0.08. None of those guests had a lone pair.", "doubts": ["Some of these results are doubtful; see the notes after them."], "segregation_energy_on_the_site_nearest_the_fault's_middle_eV": {"r2SCAN": 0.657, "HSE06": 0.581, "PBEsol": 0.688}, "agreement": "The methods agree on the sign. They span 0.107, or 17% of their mean size.", "lowest_site_near_the_fault": {"height_ang": -3.22, "segregation_energy_eV": {"r2SCAN": 0.024, "HSE06": 0.034, "PBEsol": 0.024}}, "sites": [{"height_ang": -1.04, "segregation_energy_eV": {"r2SCAN": 0.657, "HSE06": 0.581, "PBEsol": 0.688}, "r2SCAN": {"without_the_guest": {"neighbours_ang": "1 As at 2.645, 2 As at 2.674, 1 In at 2.766", "bader_charge_e": 0.59}, "neighbours_ang": "1 As at 2.455, 2 As at 2.524, 1 In at 2.846", "move_off_the_site_ang": 0.29, "bader_charge_e": 1.4, "gap_on_a_mesh_that_misses_the_band_edges_eV": 0.37}}, {"height_ang": -3.22, "segregation_energy_eV": {"r2SCAN": 0.024, "HSE06": 0.034, "PBEsol": 0.024}, "r2SCAN": {"without_the_guest": {"neighbours_ang": "2 As at 2.641, 1 As at 2.658, 1 As at 2.696", "bader_charge_e": 0.84}, "neighbours_ang": "2 As at 2.488, 1 As at 2.496, 1 As at 2.561", "move_off_the_site_ang": 0.02, "bader_charge_e": 1.54, "gap_on_a_mesh_that_misses_the_band_edges_eV": 0.39}}, {"height_ang": -5.46, "segregation_energy_eV": {"r2SCAN": -0.053}, "r2SCAN": {"without_the_guest": {"neighbours_ang": "2 As at 2.638, 2 As at 2.645", "bader_charge_e": 0.84}, "neighbours_ang": "1 As at 2.476, 3 As at 2.502", "move_off_the_site_ang": 0.04, "bader_charge_e": 1.55, "gap_on_a_mesh_that_misses_the_band_edges_eV": 0.56}}, {"height_ang": -7.54, "role": "the reference", "stands_at_eV": 0.0, "r2SCAN": {"without_the_guest": {"neighbours_ang": "3 As at 2.647, 1 As at 2.651", "bader_charge_e": 0.84}, "neighbours_ang": "1 As at 2.491, 3 As at 2.501", "move_off_the_site_ang": 0.03, "bader_charge_e": 1.55, "gap_on_a_mesh_that_misses_the_band_edges_eV": 0.59}}], "clean_fault_r2SCAN": {"energy_mJ_per_m2": 436, "expansion_along_the_normal_ang": 0.04, "volume_for_each_site_ang3": 28.57}, "perfect_crystal_r2SCAN": {"space_group": "F-43m (216)", "unstrained_cell_to_which_the_indices_refer": {"a_ang": 6.109, "b_ang": 6.109, "c_ang": 6.109, "alpha": 90.0, "beta": 90.0, "gamma": 90.0}, "bulk_modulus_at_fixed_shape_and_sites_GPa": 57, "unstrained_gap_eV": 0.09}, "structures_r2SCAN": {"about": "The atoms are those nearest the guest, in Å from it, with z along the fault's normal.", "cell_ang": [[8.64, -6.109, 0.0], [8.64, 6.109, 0.0], [0.0, 0.0, 34.639]], "at_a_height_of_-1.04_ang": ["Ti 0.000 0.000 0.000", "As -0.001 -1.537 -1.915", "As 2.146 1.319 0.163", "As -2.146 1.318 0.163", "In -0.001 -1.926 2.095", "As 2.139 2.464 2.336", "As -2.140 2.464 2.336", "In 2.149 2.985 -2.014", "In -2.151 2.985 -2.014", "In -0.001 -0.061 -4.201", "In 2.194 -3.115 -1.956", "In -2.196 -3.115 -1.956", "In 4.355 -0.271 0.218", "In -4.357 -0.271 0.218", "As -0.001 -0.700 4.469", "In -0.001 4.079 2.296", "As -2.122 -3.589 2.310", "As 2.121 -3.589 2.310"], "at_the_reference": ["Ti 0.000 0.000 0.000", "As 0.001 -1.456 -2.021", "As -2.048 1.433 -0.044", "As 2.048 1.433 -0.045", "As 0.000 -1.423 2.057", "In -2.159 -3.029 2.088", "In 2.159 -3.030 2.088", "In -2.137 3.034 2.113", "In 2.137 3.034 2.113", "In 0.000 0.016 -4.274", "In 4.316 -0.019 0.028", "In -4.315 -0.019 0.028", "In -2.139 3.038 -2.207", "In 2.140 3.038 -2.207", "In -2.168 -3.046 -2.194", "In 2.169 -3.046 -2.194", "In 0.000 0.039 4.342"]}, "notes_on_the_results": {"doubts": ["The two farthest sites differ by 0.053 eV, or 8% of the largest energy near the fault, so the reference is that uncertain."]}, "run_times": ["r²SCAN relaxation of the perfect crystal, in the DFT code (2 atoms): 10 s on 8 vCPUs (AMD EPYC).", "a search of a boundary's structures on the learned potential PET-MAD (32 atoms): 30 s on 16 vCPUs (AMD EPYC).", "r²SCAN relaxation of a fault, with single points of it and of the perfect crystal, in the DFT code (32 atoms): 606 s on 16 vCPUs (AMD EPYC 9755).", "a search of a guest's sites and forms on the learned potential PET-MAD (128 atoms): 63 s on 16 vCPUs (AMD EPYC).", "r²SCAN runs of the wide cell without a guest, in the DFT code, 2 runs (128 atoms): 38 to 507 s each on 16 vCPUs (Intel Xeon).", "r²SCAN relaxation and single point of a guest at one site, in the DFT code, 4 runs (128 atoms): 718 to 1,495 s each on 16 vCPUs (Intel Xeon).", "HSE06 single points on r²SCAN's structures, in the DFT code (128 atoms): 5,296 s on 32 vCPUs (Intel Xeon).", "PBEsol search for the perfect crystal's volume, in the DFT code (2 atoms): 4 s on 8 vCPUs (AMD EPYC).", "PBEsol single points on r²SCAN's structures, in the DFT code, 3 runs (128 atoms): 320 to 389 s each on 16 vCPUs (AMD EPYC 9755, Intel Xeon 6975P-C)."]}